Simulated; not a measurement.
{"formula": "K2La2IrO7", "space_group": "R-3c", "property": "Bader charges", "method": {"name": "r²SCAN, with Bader's analysis of the density", "program": "our DFT code", "known_error": "In our tests on over 100 crystals, our DFT code's and VASP's mean charges of an element differed by 0.01 e in the median, and by about 0.3 e at most, in perchlorates, where our DFT code's match a calculation with all the electrons."}, "notes": ["Sites are numbered by element in the order of the structure's list, and are given only where an element's atoms differ by 0.05 e or more.", "A Bader charge is not an oxidation state: in a salt it's usually smaller, and in an alloy it also counts how the atoms share the space.", "Our own script averages the atoms' charges, and gives any maximum of the density on a bond between two like atoms of a non-metal or metalloid to those atoms.", "The values leave out spin–orbit coupling.", "The remaining notes are on the crystal's structure and ground state.", "With spin–orbit coupling a gap in r²SCAN is usually too narrow, so it needn't be nearer the real one than the gap without.", "The magnetic orders were compared without spin–orbit coupling, which is strong on Ir, and can change which is lowest.", "r²SCAN can choose the wrong magnetic order, or give one to a crystal that really has none."], "caution": "The crystal's structure or ground state is in some doubt; see the notes after the results.", "values": {"mean_charges_e": {"K": 0.85, "La": 2.14, "Ir": 2.22, "O": -1.17}, "charges_of_unlike_sites_e": {"O1": -1.36, "O2": -1.14}, "mean_basin_volumes_Å3": {"K": 17.9, "La": 18.5, "Ir": 10.3, "O": 14.1}}, "structure": {"cell": {"a": 5.718, "c": 38.526}, "sites": [["K", "12c", 0, 0, 0.087], ["La", "12c", 0, 0, 0.1915], ["Ir", "6b", 0, 0, 0], ["O", "6a", 0, 0, 0.25], ["O", "36f", 0.0159, 0.4417, 0.1941]], "relaxed_in": "r²SCAN", "starting_structure": "a guess, made by putting other elements into another crystal's structure, and relaxing or resizing it with learned potentials"}, "ground_state": {"method": "r²SCAN", "program": "our DFT code", "energy_above_hull_meV_per_atom": 0, "magnetic_order": "antiferromagnetic"}, "notes_on_the_results": {"notes": ["The remaining notes are on the crystal's structure and ground state.", "The ground state's band edges weren't searched for again with spin–orbit coupling, so its gap with that may be too wide.", "Without a U, the gap in r²SCAN of a compound with moments on an open d shell can be several times too narrow."]}, "run_times": {"this_property": ["Our DFT code, r²SCAN single point with Bader charges (48 atoms, 72 k-points, spin-polarised): 79 s on 16 vCPUs (AMD EPYC)."]}}